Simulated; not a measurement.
{"formula": "In2Te3", "space_group": "P6_1", "property": "band gap", "method": {"name": "HSE06, without phonons or spin–orbit coupling, but for the values that name the coupling", "program": "dft", "known_error": "In our tests on 150 semiconductors to which it gave 1 to 4 eV, HSE06 missed the measured gap by 0.3 eV on average, and was up to about 1 eV too narrow in ionic ones."}, "notes": ["The change that spin–orbit coupling makes to the gap is from HSE06 made self-consistent with it.", "HSE06's band edges weren't searched for again with the coupling, so its gap with that may really be narrower.", "In our tests on 16 gaps under 4 eV, HSE06 with the coupling was 0.2 eV narrower than measured on average, and it can be 1 eV narrower in an ionic crystal."], "caution": "The crystal's structure or ground state is in some doubt; see the notes after the results.", "structure": {"cell": {"a": 7.694, "c": 21.04}, "sites": [["In", "6a", 0.0145, 0.315, 0], ["In", "6a", 0.0125, 0.6772, 0.1323], ["Te", "6a", 0.0241, 0.6582, 0.3463], ["Te", "6a", 0.0503, 0.7019, 0.9977], ["Te", "6a", 0.0773, 0.3528, 0.1453]], "relaxed_in": "r²SCAN+rVV10", "starting_structure": "a guess, made by putting other elements into another crystal's structure, and relaxing or resizing it with learned potentials"}, "values": {"band_gap_eV": 1.54, "gap_type": "indirect", "valence_top_at": "Γ", "conduction_bottom_at": "K", "least_direct_gap_eV": 1.58, "least_direct_gap_at": "Γ", "band_gap_with_spin_orbit_eV": 1.32, "least_direct_gap_with_spin_orbit_eV": 1.35}, "measured": ["Measured on In2Te3 (α, F-43m): band gap 1.1 eV (298 K).", "Measured on In2Te3 (α, F-43m): band gap 1.2 eV (0 K).", "Measured on In2Te3 (F-43m): band gap 1.2 eV.", "Measured on In2Te3 (F-43m): smallest direct gap 1.14 eV (298 K)."], "ground_state": {"method": "r²SCAN+rVV10", "program": "dft", "energy_above_hull_meV_per_atom": 25, "band_gap_eV": 1.13, "band_gap_with_spin_orbit_eV": 0.95, "magnetic_order": "none"}, "notes_on_the_results": {"notes": ["The remaining notes are on the crystal's structure and ground state.", "The crystal lies 25 meV per atom above another structure of this formula, one from our own calculations in space group Cc.", "The ground state's band edges weren't searched for again with spin–orbit coupling, so its gap with that may be too wide."]}, "run_times": {"this_property": ["HSE06 single point with band energies (30 atoms, 9 k-points, bands at 4 k-points): 2.8 min on 32 vCPUs (Intel Xeon).", "HSE06 single point (30 atoms, 9 k-points): 56 s on 32 vCPUs (Intel Xeon).", "HSE06+SOC single point (30 atoms, 9 k-points): 6.8 min on 32 vCPUs (Intel Xeon).", "Together these used 5.6 vCPU-hours."]}}